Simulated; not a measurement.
{"material": "Pm-3m MgPd(100) on P2₁ HfZrO₄(001) [ferroelectric hafnia (100)]", "family": "metals on semiconductors and insulators", "design": {"substrate": "HfZrO4 P2_1", "film": "MgPd", "fit": 1}, "method": "One abrupt interface between two stoichiometric slabs in vacuum, at 0 K, with the film strained to the substrate. Indices are on the axes of each space group's standard setting. Each crystal was relaxed beforehand in r²SCAN+rVV10 in VASP. The learned potential PET-MAD ranked its faces and endings, and with D3 chose the arrangement, and but for magnetic metals and some other magnets set the film's thinning and inner displacements and each slab's far face, which DFT holds as they are. r²SCAN+rVV10 in our DFT code (PAW, 480 eV, dipole correction) relaxed up to 6 Å on each side of the interface, and the same atoms of each slab alone, for up to three pairs of endings. The values are those of the pair with the highest work of separation less the cost of its two cuts, which is the potential's less what the bare slabs gain in DFT. Band edges are those of the unstrained bulk crystals in HSE06, plus any spin–orbit shift from r²SCAN in VASP, lined up by the atoms' potentials in each slab's middle, and followed to the interface along any field there.", "check_against_measurements": {"summary": "The barriers were compared with published measurements on 249 pairs, whatever face was measured and with a pair's two barriers related by its measured gap, and were 0.45 eV off for electrons and 0.53 for holes (root mean square), with the largest misses on wide gaps. Their differences between two substrates under one metal beat predicting none, though for electrons only narrowly without the gaps of over 5 eV, but those between two metals on one substrate didn't: they were 0.44 eV off against 0.38, though 70% of those measured at 0.2 eV or more had the right sign. The works were compared with those of 62 pairs, mostly from liquid drops on ceramics or glass and then raised by 28% (the median by which the solid metals' calculated surface energies exceed their liquids' measured surface tensions), and were 0.76 J/m² too high on average, most of all on nitrides, SiC and diamond, and their differences were worse than predicting none (1.04 against 0.54 J/m²). The dipole is unchecked. Where two metals' barriers were calculated to differ by 0.65 eV or more, the measured difference was typically a third of that, so a ranking of metals is the calculation's, and may not hold in real contacts. The 25 electron barriers that were calculated at 0.6 eV or less, with 1.5 eV or more for holes, were 0.5 eV too low on average. About a fifth of the library was added after this comparison: most of its magnets, ordered alloys and semimetals, every crystal of over 24 atoms, and those with Pr, Nd or a noble gas. Eleven electron barriers with those metals, seven of them Cr's, were then 0.77 eV off, or 0.43 without Cr on BN, which was 2.2 eV too low. Three more were stopped unfinished.", "properties": {"electron barrier": {"bar": "missed, with an error in a change of substrate of 0.63 eV, against a bar of 0.40 and 1.31 for predicting no change", "least_change_taken_as_resolved": "0.65 eV"}, "hole barrier": {"bar": "missed, with an error in a change of substrate of 0.80 eV, against a bar of 0.40 and 1.71 for predicting no change", "least_change_taken_as_resolved": "0.8 eV"}}, "failed": {"a barrier's change between two metals on one substrate": "an error of 0.44 eV, against a bar of 0.40 and 0.38 for predicting no change", "work of separation": "an error in a change of 1.04 J/m², against a bar of 0.45 and 0.54 for predicting no change"}}, "known_limit": "Against measurements of liquid metals on crystals with a gap, this method's works of separation did worse than predicting no change. They are those of ideal, clean faces, and can be many times the measured ones, above all on diamond, SiC and nitrides.", "warnings": ["Under this face, HfZrO₄'s ordered cell has planes with unlike shares of Hf and Zr, where a random alloy's are alike. So its bare levels and the values belong to this ordering and ending, and needn't be the alloy's.", "HfZrO₄ is a small ordered cell, which stands for a crystal whose mixed atoms are usually disordered. Its gap and band edges may differ from a random one's by a few tenths of an eV.", "Nothing tests how far the two crystals would react in time, or whether this interface could be grown. Other faces, endings or oxygen contents can give very different values."], "caution": "Some of these results are doubtful; see the notes after them.", "substrate": {"formula": "HfZrO4", "space_group": "P2_1", "lattice_lengths_A": [5.039, 5.06, 5.247], "face": "(001)", "cells_in_the_ending": 1, "outer_planes_before_relaxing": "O, O at 0.5 Å, Zr at 1.1 Å, Zr at 1.4 Å (the cut goes through a plane of O₂, and leaves it partly filled, with O)", "on_the_relaxed_bare_face": "each element's outermost atom lies at a depth of 0.0 Å for O, 0.9 Å for Zr and 3.5 Å for Hf", "hse06_gap_eV": 5.72, "r2scan_rvv10_gap_without_spin_orbit_coupling_eV": 4.6, "spin_orbit_coupling_included": true, "bare_ionisation_energy_eV": 8.52, "bare_electron_affinity_eV": 2.8}, "film": {"formula": "MgPd", "space_group": "Pm-3m", "lattice_lengths_A": [3.142, 3.142, 3.142], "face": "(100)", "cells_in_the_ending": 1, "outer_planes_before_relaxing": "Mg, Pd at 1.6 Å", "on_the_relaxed_bare_face": "each element's outermost atom lies at a depth of 0.0 Å for Mg and 1.4 Å for Pd", "note": "The lattice lengths are the unstrained crystal's, and the bare levels the strained film's.", "bare_work_function_eV": 2.98}, "fit": "5 cells of MgPd(100) on 2 of HfZrO₄(001), with [02-1] along [110], in 51.0 Å² and 136 atoms; the film is strained by +1.8% and +1.4% in the plane and −2.1% along its normal", "values": {"electron_barrier_eV": 1.0, "hole_barrier_eV": 4.72, "work_of_separation_J_per_m2": 1.31, "shortest_distance_across_A": 2.01, "interface_dipole_eV": -0.81}, "standard_errors": {"work_of_separation_J_per_m2": 0.01, "electron_barrier_eV": 0.11, "hole_barrier_eV": 0.11}, "definitions": {"electron_barrier_eV": "The substrate's conduction edge less the Fermi level.", "hole_barrier_eV": "The Fermi level less the substrate's valence edge.", "work_of_separation_J_per_m2": "The energy to part the interface into two relaxed slabs, with the film still strained.", "shortest_distance_across_A": "The shortest distance between an atom of the substrate and one of the film.", "interface_dipole_eV": "How far joining raises the film's levels against the substrate's, from where a common vacuum level puts them.", "standard_errors": "Rough allowances for tied endings, a field in a slab, charge in r²SCAN's bands or a semimetal's gap on the k-mesh. They aren't statistical, and leave out the method's own error."}, "search": ["the learned potential PET-MAD, with D3's dispersion, relaxed 64 placings of 4 pairs of endings, and has a work of separation of 1.60 J/m² for this one", "HfZrO₄ ends, before relaxing and in one cell of its face, in O, O at 0.5 Å, Zr at 1.1 Å, Zr at 1.4 Å (the cut goes through a plane of O₂, and leaves it partly filled, with O)", "MgPd ends, before relaxing and in one cell of its face, in Mg, Pd at 1.6 Å", "HfZrO₄'s indices are on its ordered cell's axes, and its (001) is the (100) face of its parent ferroelectric hafnia"], "other_endings": ["in the same DFT with HfZrO₄ ending in O, O at 0.5 Å, Hf at 1.0 Å, Hf at 1.4 Å (the cut goes through a plane of O₂, and leaves it partly filled, with O), which ranks 0.02 J/m² behind: electron barrier 0.78 eV, hole barrier 4.94 eV, dipole −0.81 eV and work of separation 1.30 J/m², with a bare ionisation energy of 8.73 eV for HfZrO₄ and Mg–O nearest across (its joined cell's furthest atom, of O, moved 0.90 Å)", "in the same DFT with HfZrO₄ ending in O, O at 0.5 Å, Hf at 1.0 Å, Hf at 1.4 Å (the cut goes through a plane of O₂, and leaves it partly filled, with O) and MgPd ending in Pd, Mg at 1.6 Å, which ranks 0.14 J/m² behind: electron barrier 1.29 eV, hole barrier 4.43 eV, dipole +0.20 eV and work of separation 1.18 J/m², with a bare ionisation energy of 8.73 eV for HfZrO₄, a bare work function of 4.50 eV for MgPd and Pd–O nearest across (its joined cell's furthest atom, of O, moved 0.54 Å)", "another pair of endings ties with the first, in this ranking or in the potential's alone, so its values could have come first"], "bonding": "shortest distance across 2.01 Å (Mg–O, the film's atom first); contacts within 1.17 times their covalent radii and 0.7 Å of both atoms' shortest: Mg–O 7.8 per nm² at 2.01–2.04 Å, Mg–Zr 3.9 per nm² at 3.31–3.34 Å", "structure": {"cell_A": [[5.039, 5.06, 0.0], [-5.039, 5.06, 0.0], [0.0, 0.0, 46.08]], "symbols": "O O Hf Hf O O O O Zr Zr O O O O Hf Hf O O O O Zr Zr O O O O Hf Hf O O O O Zr Zr O O O O Hf Hf O O O O Zr Zr O O O O Hf Hf O O O O Zr Zr O O O O Hf Hf O O O O Zr Zr O O O O Hf Hf O O O O Zr Zr O O O O Hf Hf O O O O Zr Zr O O Pd Mg Pd Mg Pd Mg Pd Mg Pd Mg Pd Mg Pd Mg Pd Mg Pd Mg Pd Mg Pd Mg Pd Mg Pd Mg Pd Mg Pd Mg Pd Mg Pd Mg Pd Mg Pd Mg Pd Mg", "substrate_atoms": 96, "positions_from_the_learned_potential_A": [[0.01, 6.28, 6.56], [2.49, 3.9, 6.75], [1.21, 2.5, 7.49], [3.81, 5.09, 7.67], [-2.33, 6.63, 8.36], [0.1, 3.77, 8.6], [0.1, 1.25, 9.14], [2.78, 4.21, 9.48], [-1.21, 7.57, 10.1], [1.19, 5.07, 10.39], [-2.87, 6.83, 10.98], [-0.18, 8.85, 11.41], [-0.2, 6.32, 11.72], [2.17, 4.34, 12.2], [1.16, 2.52, 12.72], [3.87, 5.05, 13.05], [-2.18, 6.87, 13.58], [0.2, 3.78, 14.1], [0.19, 1.25, 14.27], [2.89, 4.36, 14.81], [-1.18, 7.57, 15.34], [1.18, 5.04, 15.67], [-2.9, 6.89, 16.2], [-0.2, 8.84, 16.75], [-0.21, 6.31, 16.92], [2.17, 4.34, 17.44], [1.16, 2.52, 17.97], [3.87, 5.05, 18.3], [-2.18, 6.87, 18.82], [0.2, 3.78, 19.35], [0.19, 1.25, 19.52], [2.9, 4.36, 20.06], [-1.18, 7.57, 20.59], [1.18, 5.04, 20.92], [-2.9, 6.89, 21.45], [-0.17, 8.86, 22.0], [-0.22, 6.32, 22.23], [2.26, 4.26, 22.69], [1.19, 2.56, 23.2], [3.9, 5.05, 23.56], [-2.33, 6.7, 24.18], [0.2, 3.8, 24.53], [0.12, 1.29, 25.11], [2.89, 4.19, 25.32], [-1.27, 7.53, 25.85], [1.58, 5.53, 25.91], [-2.35, 6.34, 27.02], [-0.0, 8.53, 27.12], [0.01, 1.22, 6.56], [-2.55, 3.9, 6.75], [1.21, 7.56, 7.49], [-1.23, 5.09, 7.67], [2.71, 6.63, 8.36], [0.1, 8.83, 8.6], [0.1, 6.31, 9.14], [-2.26, 4.21, 9.48], [-1.21, 2.51, 10.1], [-3.85, 5.07, 10.39], [2.17, 6.83, 10.98], [-0.18, 3.79, 11.41], [-0.2, 1.26, 11.72], [-2.87, 4.34, 12.2], [1.16, 7.58, 12.72], [-1.17, 5.05, 13.05], [2.86, 6.87, 13.58], [0.2, 8.84, 14.1], [0.19, 6.31, 14.27], [-2.15, 4.36, 14.81], [-1.18, 2.51, 15.34], [-3.86, 5.04, 15.67], [2.14, 6.89, 16.2], [-0.2, 3.78, 16.75], [-0.21, 1.25, 16.92], [-2.87, 4.34, 17.44], [1.16, 7.58, 17.97], [-1.17, 5.05, 18.3], [2.86, 6.87, 18.82], [0.2, 8.84, 19.35], [0.19, 6.31, 19.52], [-2.14, 4.36, 20.06], [-1.18, 2.51, 20.59], [-3.86, 5.04, 20.92], [2.14, 6.89, 21.45], [-0.17, 3.8, 21.99], [-0.2, 1.28, 22.28], [-2.81, 4.25, 22.7], [1.17, 7.59, 23.19], [-1.18, 5.01, 23.55], [2.63, 6.59, 24.24], [0.23, 8.9, 24.55], [0.09, 6.38, 24.84], [-2.15, 4.21, 25.43], [-0.8, 2.86, 26.17], [-3.87, 4.96, 26.21], [2.54, 6.9, 26.97], [0.45, 4.32, 27.09], [-3.92, 4.51, 39.52], [0.11, 1.48, 38.18], [-3.91, 4.52, 36.6], [0.11, 1.48, 35.1], [-3.9, 4.52, 33.58], [0.11, 1.48, 32.04], [-3.81, 4.52, 30.46], [0.12, 1.47, 29.09], [-0.89, 3.5, 39.52], [-1.9, 5.53, 38.18], [-0.89, 3.5, 36.6], [-1.9, 5.53, 35.1], [-0.91, 3.5, 33.59], [-1.88, 5.55, 32.04], [-0.99, 3.5, 30.46], [-1.92, 5.69, 28.89], [0.11, 6.54, 39.52], [-0.89, 8.56, 38.18], [0.12, 6.54, 36.6], [-0.89, 8.56, 35.1], [0.12, 6.54, 33.6], [-0.84, 8.58, 32.04], [0.12, 6.53, 30.46], [-0.76, 8.66, 28.98], [3.14, 5.53, 39.52], [2.13, 7.55, 38.18], [3.14, 5.53, 36.6], [2.13, 7.55, 35.1], [3.13, 5.52, 33.58], [2.12, 7.52, 32.03], [3.08, 5.47, 30.5], [2.13, 7.44, 28.87], [2.13, 2.49, 39.52], [1.12, 4.51, 38.18], [2.13, 2.49, 36.6], [1.12, 4.51, 35.1], [2.14, 2.5, 33.59], [1.08, 4.5, 32.05], [2.19, 2.55, 30.54], [1.0, 4.4, 29.0]], "relaxed_positions_A": [[0.01, 6.28, 6.56], [2.49, 3.9, 6.75], [1.21, 2.5, 7.49], [3.81, 5.09, 7.67], [-2.33, 6.63, 8.36], [0.1, 3.77, 8.6], [0.1, 1.25, 9.14], [2.78, 4.21, 9.48], [-1.21, 7.57, 10.1], [1.19, 5.07, 10.39], [-2.87, 6.83, 10.98], [-0.18, 8.85, 11.41], [-0.2, 6.32, 11.72], [2.17, 4.34, 12.2], [1.16, 2.52, 12.72], [3.87, 5.05, 13.05], [-2.18, 6.87, 13.58], [0.2, 3.78, 14.1], [0.19, 1.25, 14.27], [2.89, 4.36, 14.81], [-1.18, 7.57, 15.34], [1.18, 5.04, 15.67], [-2.9, 6.89, 16.2], [-0.2, 8.84, 16.75], [-0.21, 6.31, 16.92], [2.17, 4.34, 17.44], [1.16, 2.52, 17.97], [3.87, 5.05, 18.3], [-2.18, 6.87, 18.82], [0.2, 3.78, 19.35], [0.19, 1.25, 19.52], [2.9, 4.36, 20.06], [-1.18, 7.57, 20.59], [1.18, 5.04, 20.92], [-2.9, 6.89, 21.45], [-0.19, 8.86, 21.95], [-0.22, 6.31, 22.21], [2.23, 4.28, 22.67], [1.16, 2.55, 23.21], [3.87, 5.06, 23.57], [-2.3, 6.77, 24.14], [0.2, 3.82, 24.48], [0.13, 1.31, 25.02], [2.89, 4.24, 25.32], [-1.29, 7.56, 25.87], [1.6, 5.58, 25.95], [-2.36, 6.36, 27.01], [-0.04, 8.56, 27.12], [0.01, 1.22, 6.56], [-2.55, 3.9, 6.75], [1.21, 7.56, 7.49], [-1.23, 5.09, 7.67], [2.71, 6.63, 8.36], [0.1, 8.83, 8.6], [0.1, 6.31, 9.14], [-2.26, 4.21, 9.48], [-1.21, 2.51, 10.1], [-3.85, 5.07, 10.39], [2.17, 6.83, 10.98], [-0.18, 3.79, 11.41], [-0.2, 1.26, 11.72], [-2.87, 4.34, 12.2], [1.16, 7.58, 12.72], [-1.17, 5.05, 13.05], [2.86, 6.87, 13.58], [0.2, 8.84, 14.1], [0.19, 6.31, 14.27], [-2.15, 4.36, 14.81], [-1.18, 2.51, 15.34], [-3.86, 5.04, 15.67], [2.14, 6.89, 16.2], [-0.2, 3.78, 16.75], [-0.21, 1.25, 16.92], [-2.87, 4.34, 17.44], [1.16, 7.58, 17.97], [-1.17, 5.05, 18.3], [2.86, 6.87, 18.82], [0.2, 8.84, 19.35], [0.19, 6.31, 19.52], [-2.14, 4.36, 20.06], [-1.18, 2.51, 20.59], [-3.86, 5.04, 20.92], [2.14, 6.89, 21.45], [-0.18, 3.79, 21.94], [-0.21, 1.27, 22.24], [-2.83, 4.28, 22.67], [1.14, 7.6, 23.21], [-1.21, 5.03, 23.59], [2.62, 6.62, 24.21], [0.21, 8.91, 24.52], [0.09, 6.39, 24.85], [-2.14, 4.27, 25.39], [-0.76, 2.89, 26.15], [-3.91, 4.99, 26.22], [2.55, 6.99, 26.95], [0.48, 4.32, 27.07], [-3.9, 4.52, 39.55], [0.13, 1.48, 38.21], [-3.9, 4.52, 36.63], [0.13, 1.48, 35.13], [-3.87, 4.52, 33.56], [0.12, 1.48, 32.0], [-3.78, 4.53, 30.45], [0.13, 1.47, 29.02], [-0.88, 3.51, 39.55], [-1.89, 5.53, 38.21], [-0.88, 3.51, 36.63], [-1.89, 5.53, 35.13], [-0.91, 3.51, 33.57], [-1.87, 5.57, 32.03], [-0.98, 3.51, 30.45], [-1.91, 5.68, 28.88], [0.13, 6.54, 39.55], [-0.88, 8.57, 38.21], [0.13, 6.55, 36.63], [-0.88, 8.57, 35.13], [0.13, 6.54, 33.59], [-0.82, 8.59, 32.03], [0.14, 6.53, 30.45], [-0.74, 8.65, 29.01], [3.15, 5.53, 39.55], [2.14, 7.56, 38.21], [3.15, 5.53, 36.63], [2.14, 7.56, 35.13], [3.14, 5.52, 33.57], [2.13, 7.52, 32.02], [3.08, 5.47, 30.49], [2.16, 7.47, 28.88], [2.14, 2.5, 39.55], [1.14, 4.52, 38.21], [2.15, 2.5, 36.63], [1.14, 4.52, 35.13], [2.15, 2.51, 33.58], [1.08, 4.5, 32.04], [2.21, 2.56, 30.53], [1.01, 4.4, 29.01]], "largest_force_eV_per_A": 0.037}, "notes_on_the_results": {"warnings": ["HfZrO₄'s bare levels, and so the dipole, are those of its partly filled plane, and may be far from a real surface's. So may the line-up, where the crystals hardly bond."]}, "run_times": ["structure search with the learned potential PET-MAD and D3 (136 atoms): 442 s on 16 vCPUs (AMD EPYC).", "r²SCAN+rVV10 potentials and edges of a bulk crystal in our DFT code (12 atoms): 9 s on 16 vCPUs (AMD EPYC).", "HSE06 band edges of a bulk crystal in our DFT code (12 atoms): 15 s on 16 vCPUs (Intel Xeon).", "r²SCAN+rVV10 relaxation of a slab in our DFT code, 7 runs (40 to 136 atoms): 53 to 558 s each on 16 vCPUs (AMD EPYC, Intel Xeon).", "r²SCAN+rVV10 single point of a slab in our DFT code, 7 runs (40 to 136 atoms): 49 to 721 s each on 16 vCPUs (AMD EPYC)."]}